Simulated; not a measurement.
{"film": "amorphous InGaZnO₄ of low density (5.53 g/cm³)", "defect": "one F in place of an O", "series": "F atoms in place of O in amorphous InGaZnO₄ of low density (5.53 g/cm³), from site to site", "method": "Plane-wave PAW DFT in our DFT code, at the one k-point (¼, ¼, ¼) and at the film's own fixed lattice. r²SCAN found the structures, with the middle of a smooth cutoff at 330 eV in the searches and then at 540 eV. HSE06, DD-PBE0 and HISS are single points at those structures, at 510 eV. DD-PBE0 has 1/ε∞ = 0.292 of exact exchange, by the film's calculated ε∞, and HISS is a double range-separated hybrid. An even number of electrons was relaxed without spin, and then tested for a lower magnetic state in r²SCAN, but not in the hybrids. \"HSE06, relaxed\" is no single point, but has each structure converged again in HSE06. At each charge DFT relaxed starting structures about the site. Where a first round of those gave a form of the wanted sort, with an even number of electrons, a learned potential proposed more. The lowest form of that sort was taken, which needn't be the lowest in the cell. Where hops were searched, it then settled, step by step, into any lower minimum that it reaches with its charge kept, either over less than 0.2 eV or, if that minimum is no hop away, by a way no higher than its lowest hop. The film wasn't annealed about it. At +1 it's the ion F⁻ at the chosen O's site, or within 2.5 Å of it. At −1, r²SCAN searched for a form that traps two further electrons on metals, of which one lies within 4.2 Å of that site or of the ion. Where there is none, or the level (+1/−1) lies over the conduction edge, it's a shallow donor as far as this search shows, and any such trap is at most metastable. Its starts had the ion at or beside its site, so that form and level are for an ion that has had no time to diffuse away. Parting into a neutral vacancy and a distant ion is often lower, and is estimated apart, where both were calculated. That adds the vacancy's formation energy to that of the added ion that is its cell's lowest in r²SCAN, with no interaction or barrier. Charge 0 wasn't searched, since all three traps of one electron that we tested gave it to the band in a larger cell. A hop moves the defect by over 1.5 Å, or changes which anions are bonded to each other. It keeps its charge all the way, and in r²SCAN has a barrier back of at least 0.15 eV. Ways on which the charge leaves for a band weren't aimed at, and don't count. A move of under 2.5 Å counts only if the ion both loses a metal and gains one. Changing places with an O was hardly searched. A hop may only cross the void that it's in, and leaving that can take several times as much, so the lowest doesn't show how mobile it is. Its hops were aimed at places between the film's atoms. Most leave its own site vacant, though an O may move in. Those by way of a second vacancy, which may be far lower, weren't searched. A hop's barrier is r²SCAN's highest saddle over the start, with no zero-point energy or correction for images. Where it has several, those within 0.1 eV of that one were tested too, and some lower ones, as where its prefactor is large. Its rate adds the waiting time over any of them that lengthens the wait by a quarter or more in some method. An untested one may still be the slowest. A rate is along that one way, and counts no time in any minimum but the start. A hop's end may fall further. A single hop may be undone, so these aren't the activation energies of diffusion. Climbing-image nudged elastic bands (NEBs) ran towards the likeliest neighbouring minima. A saddle was sought at each hump, and any that converged was relaxed down both sides, until saddles, or NEBs with no hump, joined the two ends, or a few rounds had run. The lowest hops found are given, with each sort of end in turn. Rates are from harmonic transition-state theory with quantum modes and no thermal expansion, times Skodje and Truhlar's tunnelling factor for a parabolic barrier. A prefactor is one saddle's rate divided by exp(−barrier/kT), so it includes the zero-point energy, which the barrier leaves out. Every method's rate has r²SCAN's prefactor, in which any other mode within 15 cm⁻¹ of zero counts as 15. The modes are the whole cell's, at the lower cutoff. Structures and charges are r²SCAN's. A way that was still unjoined after a few rounds of NEBs was dropped, unless those put it under every joined hop, in which case more were run. In, Ga and Zn count as bonded to O, F or N within 2.65, 2.35 and 2.5 Å, and to Cl within 0.35 more. Two anions are bonded within 2.1 Å, or 2.3 with Cl. A metal's count of O leaves out an added O₂. Its bond to O is broken or made if it passes that length by 0.15 Å on both sides.", "film's_making": "The film is modelled by 8 cubic, periodic and stoichiometric cells of 168 atoms, with no surface and no hydrogen of their own. A learned potential cooled each from a melt, at 10 K/ps from 1,900 to 700 K, in a swollen box that it then released, which left it less dense, with wider voids. r²SCAN relaxed the cells to zero pressure, though a cube keeps a shear stress of about 1 GPa, and aged them: it put a vacancy (neutral, and +2) or a proton at each O, or a hydride beside each metal atom, relaxed, undid that and relaxed again, and kept any form that was over 0.04 eV lower with no O–O or metal–metal bond. A wider search can still find lower ones. A sputtered or ALD film isn't made so, and its structure may differ.", "known_errors": "At 14 sites of seven such defects in two compositions, r²SCAN's search was repeated with about twice the starts and paths. Two, of F and Cl in an O's place, found lower starts and hadn't ended. Of the others' 14 lowest barriers, eight stayed within 0.05 eV, and six fell, by 3 to 23%, so a lower hop is often missed. Converged again in cells four times as large, in r²SCAN at the lower cutoff, 13 barriers moved by 0.06 eV (root mean square; 4% of their mean), and one of them by about 20%. Another, which moves 26 atoms, didn't converge there. At the same structures, 94 r²SCAN barriers, none of them O₂'s, differed in VASP by 0.05 eV (root mean square; 4% of their mean), and the oxide ion's by 9%. Against the RPA at the same structures, 131 barriers of F, Cl, N₂ and the oxide ion differed by 8% in r²SCAN, 4% in HSE06, 5% in DD-PBE0 and 14% in HISS (root mean squares, over their mean of 1.3 eV). These defects' prefactors weren't tested, and nor was the harmonic approximation.", "lab_check": "We know of no measured barrier or rate that is surely this defect's, so these values are unchecked.", "cell": {"atoms": "In24 Ga24 Zn24 O96", "side_Å": 13.09, "film's_density_g/cm³": 5.53}, "site": "cell 5, site 166 (GaZn3), an O that was chosen at random, apart from its cell's others", "charges": [{"charge": "+1", "start": {"it_is": "a fluoride ion", "its_anions": [{"atom": "F", "its_metals_(and_how_many_O_each_has)": "Ga at 1.92 Å (4 O), Zn at 2.09 Å (3 O)", "Bader_charge_e": -0.78}]}, "search": "18 relaxations at neighbouring places, 18 NEBs and 13 saddles, some of which may be the same", "hops": [{"hop": "F moves to another place", "its_move_Å": 3.07, "its_metals": {"kept": "Ga", "lost": "Zn", "gained": "Zn"}, "from_its_site_at_the_start_and_the_end_Å": [0.2, 3.0], "an_O_ends_within_1_Å_of_where_it_was": false, "saddles_on_the_way": 1, "film's_change": {"furthest_move": "F by 3.07 Å", "move_over_0.5_Å": "1 F, 4 O, 2 Ga and 1 Zn", "bonds_broken": "1 In–O, 2 Ga–O and 1 Zn–O", "bonds_made": "2 Ga–O and 1 Zn–O"}, "saddle": {"its_unstable_mode_moves_most": "F", "its_anions": [{"atom": "F", "its_metals_(and_how_many_O_each_has)": "Ga at 1.78 Å (3 O), Zn at 2.47 Å (4 O)", "Bader_charge_e": -0.75}], "atoms_within_3.5_Å_of_the_moving_F_xyz": "F 0.00 0.00 0.00; Ga 0.54 1.58 0.61; Zn 1.21 -1.40 -1.64; O -0.70 -1.95 -1.39; O 1.78 0.60 1.72; Zn 0.00 -0.89 2.50; O -2.32 1.02 0.92; O 1.98 2.08 -0.46; Ga 3.00 0.55 0.20; O 2.88 -0.89 -0.86; O -0.50 3.05 0.93", "imaginary_wavenumber_cm⁻¹": 118}, "end": {"it_is": "a fluoride ion", "its_anions": [{"atom": "F", "its_metals_(and_how_many_O_each_has)": "Ga at 1.83 Å (3 O), Zn at 1.99 Å (3 O)", "Bader_charge_e": -0.74}]}, "end_over_the_start_eV": {"r²SCAN": 1.72, "HSE06": 1.76, "DD-PBE0": 1.75, "HISS": 1.72, "HSE06, relaxed": 1.76}, "barrier_eV": {"r²SCAN": 1.96, "HSE06": 1.99, "DD-PBE0": 1.98, "HISS": 1.98, "HSE06, relaxed": 1.99}, "barrier's_range_across_methods": {"eV": 0.04, "percent_of_their_mean": 2}, "zero-point_change_eV": 0.02, "rates": {"100 °C": {"prefactor_THz": 4.7, "log10_of_the_rate_per_second": {"r²SCAN": -13.7, "HSE06": -14.2, "DD-PBE0": -14.1, "HISS": -14.0, "HSE06, relaxed": -14.2}, "range_in_decades": 0.5}, "250 °C": {"prefactor_THz": 5.7, "log10_of_the_rate_per_second": {"r²SCAN": -6.1, "HSE06": -6.4, "DD-PBE0": -6.3, "HISS": -6.3, "HSE06, relaxed": -6.4}, "range_in_decades": 0.3}, "400 °C": {"prefactor_THz": 6.1, "log10_of_the_rate_per_second": {"r²SCAN": -1.9, "HSE06": -2.1, "DD-PBE0": -2.1, "HISS": -2.0, "HSE06, relaxed": -2.1}, "range_in_decades": 0.3}}}], "barriers_of_the_other_hops_that_were_found,_in_r²SCAN_at_the_lower_cutoff_eV": [2.06, 2.29, 2.61, 2.89]}], "note_on_the_runs": "A run of rough relaxations has up to four, with the time of all and the steps of the longest.", "run_times": ["rough r²SCAN relaxations of a search, in our DFT code, 5 runs (168 atoms): 607 to 1,571 s each on 4 vCPUs (AMD EPYC, Intel Xeon).", "rough r²SCAN bands, with their saddles and descents, in our DFT code, 18 runs (168 atoms): 220 to 6,769 s each on 4 vCPUs (AMD EPYC, Intel Xeon).", "r²SCAN saddle search and single point, in our DFT code (168 atoms): 269 s on 8 vCPUs (AMD EPYC).", "single points in HSE06, DD-PBE0, HISS, with the search for lower states, in our DFT code, 2 runs (168 atoms): 47 to 56 s each on one H100.", "HSE06 saddle search and single point, in our DFT code (168 atoms): 35 s on one H100.", "r²SCAN relaxation and single point, in our DFT code (168 atoms): 223 s on 8 vCPUs (AMD EPYC).", "HSE06 relaxation and single point, in our DFT code (168 atoms): 36 s on one H100.", "the whole cell's rough r²SCAN force constants, by finite differences, in our DFT code, 2 runs (168 atoms): 225 to 255 s each on one H100."]}